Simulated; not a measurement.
{"series": "Wet etching by HF₂⁻, with 4 further water molecules: SiF₃ bound to N", "what_changes": "the group that leaves", "about": "These values are gathered from the members' own records, and the series may have further members that aren't given here. A pair of members is compared in the methods that have both. The methods disagree on it if two put it in opposite orders, each by more than any stated margin, and it's otherwise too close to tell if one is within that margin. Signs are counted likewise. A percentage is null where the mean size is within the margin. Agreement between methods doesn't show that they're right.", "quantities": [{"quantity": "the free-energy barrier at 25 °C, in kJ/mol, as the largest rise from the separate reactants, their complex or an intermediate", "methods_and_checks": ["Each cluster is a free molecule, whose name gives the bond that breaks after a dash, or as atoms 1 and 2 of its SMILES, and one step's rate isn't a film's etch rate. The functionals' values are def2-TZVPD single points by PySCF 2.15.1, in SMD water unless another continuum is named, on B3LYP-D4's structures, which a learned potential proposed, and with B3LYP-D4's vibrations. Any CCSD(T) is Psi4 1.11's DLPNO, with MP2's correction to the basis limit and ωB97M-V's solvation. The separate reactants are the cluster alone, and the etchant with its waters, each at 1 mol/L but for water, which is pure. Every method's barrier is along the path whose top is the lowest found by ωB97M-V, though it may start from a minimum beside that path, and every method's highest free energy is on that same path, which needn't be the lowest by the other methods. These calculations missed their check against measurements. ωB97M-V's barriers are 13 kJ/mol (17%) off on average for molecules in water, and order 49 of 53 clearly different pairs rightly, but its differences are about as far off as the measured ones are large. Against films' etch rates it's 27 kJ/mol (30%) off for Si, Ge and their compounds, and 44 (54%) too low for metals' oxides. It orders only 24 of 35 clear pairs of films rightly, and wrongly makes nitride faster than silica in dilute HF, and Ge slower than Si in H₂O₂."], "members": [{"member": "SiF₃–NHSiH₃", "note": "Associative. Its record lists a doubt.", "ωB97M-V": 33.3, "PBE0-D3(BJ)": 34.6, "r²SCAN-D4": 29.1, "LC-ωPBE-D3(BJ)": 36.4, "ωB97M-V in C-PCM": 31.6}, {"member": "SiF₃–N(SiH₃)₂", "note": "Associative.", "ωB97M-V": 31.0, "PBE0-D3(BJ)": 37.9, "r²SCAN-D4": 29.5, "LC-ωPBE-D3(BJ)": 37.3, "ωB97M-V in C-PCM": 34.0}], "agreement": {"margin": 4.0, "all methods": {"on_each_member's_sign": {"agree": 2, "disagree": 0}, "on_each_pair's_order": {"agree": 0, "disagree": 0, "too_close_to_tell": 1}}, "PBE0-D3(BJ) against ωB97M-V": {"on_each_member's_sign": {"agree": 2, "disagree": 0}, "on_each_pair's_order": {"agree": 0, "disagree": 0, "too_close_to_tell": 1}, "mean_difference": 4.1, "mean_absolute_difference_as_percent_of_the_mean_size": 12.8, "mean_absolute_difference_in_changes_between_members_as_percent_of_their_mean_size": null}, "r²SCAN-D4 against ωB97M-V": {"on_each_member's_sign": {"agree": 2, "disagree": 0}, "on_each_pair's_order": {"agree": 0, "disagree": 0, "too_close_to_tell": 1}, "mean_difference": -2.85, "mean_absolute_difference_as_percent_of_the_mean_size": 8.9, "mean_absolute_difference_in_changes_between_members_as_percent_of_their_mean_size": null}, "LC-ωPBE-D3(BJ) against ωB97M-V": {"on_each_member's_sign": {"agree": 2, "disagree": 0}, "on_each_pair's_order": {"agree": 0, "disagree": 0, "too_close_to_tell": 1}, "mean_difference": 4.7, "mean_absolute_difference_as_percent_of_the_mean_size": 14.6, "mean_absolute_difference_in_changes_between_members_as_percent_of_their_mean_size": null}, "ωB97M-V in C-PCM against ωB97M-V": {"on_each_member's_sign": {"agree": 2, "disagree": 0}, "on_each_pair's_order": {"agree": 0, "disagree": 0, "too_close_to_tell": 1}, "mean_difference": 0.65, "mean_absolute_difference_as_percent_of_the_mean_size": 7.3, "mean_absolute_difference_in_changes_between_members_as_percent_of_their_mean_size": null}}}, {"quantity": "the path's highest free energy above the separate reactants at 25 °C, in kJ/mol", "methods_and_checks": ["Each cluster is a free molecule, whose name gives the bond that breaks after a dash, or as atoms 1 and 2 of its SMILES, and one step's rate isn't a film's etch rate. The functionals' values are def2-TZVPD single points by PySCF 2.15.1, in SMD water unless another continuum is named, on B3LYP-D4's structures, which a learned potential proposed, and with B3LYP-D4's vibrations. Any CCSD(T) is Psi4 1.11's DLPNO, with MP2's correction to the basis limit and ωB97M-V's solvation. The separate reactants are the cluster alone, and the etchant with its waters, each at 1 mol/L but for water, which is pure. Every method's barrier is along the path whose top is the lowest found by ωB97M-V, though it may start from a minimum beside that path, and every method's highest free energy is on that same path, which needn't be the lowest by the other methods. These calculations missed their check against measurements. ωB97M-V's barriers are 13 kJ/mol (17%) off on average for molecules in water, and order 49 of 53 clearly different pairs rightly, but its differences are about as far off as the measured ones are large. Against films' etch rates it's 27 kJ/mol (30%) off for Si, Ge and their compounds, and 44 (54%) too low for metals' oxides. It orders only 24 of 35 clear pairs of films rightly, and wrongly makes nitride faster than silica in dilute HF, and Ge slower than Si in H₂O₂."], "members": [{"member": "SiF₃–NHSiH₃", "ωB97M-V": 33.3, "PBE0-D3(BJ)": 34.6, "r²SCAN-D4": 29.1, "LC-ωPBE-D3(BJ)": 36.4, "ωB97M-V in C-PCM": 31.6}, {"member": "SiF₃–N(SiH₃)₂", "ωB97M-V": 31.0, "PBE0-D3(BJ)": 37.9, "r²SCAN-D4": 29.5, "LC-ωPBE-D3(BJ)": 37.3, "ωB97M-V in C-PCM": 34.0}], "agreement": {"margin": 4.0, "all methods": {"on_each_member's_sign": {"agree": 2, "disagree": 0}, "on_each_pair's_order": {"agree": 0, "disagree": 0, "too_close_to_tell": 1}}, "PBE0-D3(BJ) against ωB97M-V": {"on_each_member's_sign": {"agree": 2, "disagree": 0}, "on_each_pair's_order": {"agree": 0, "disagree": 0, "too_close_to_tell": 1}, "mean_difference": 4.1, "mean_absolute_difference_as_percent_of_the_mean_size": 12.8, "mean_absolute_difference_in_changes_between_members_as_percent_of_their_mean_size": null}, "r²SCAN-D4 against ωB97M-V": {"on_each_member's_sign": {"agree": 2, "disagree": 0}, "on_each_pair's_order": {"agree": 0, "disagree": 0, "too_close_to_tell": 1}, "mean_difference": -2.85, "mean_absolute_difference_as_percent_of_the_mean_size": 8.9, "mean_absolute_difference_in_changes_between_members_as_percent_of_their_mean_size": null}, "LC-ωPBE-D3(BJ) against ωB97M-V": {"on_each_member's_sign": {"agree": 2, "disagree": 0}, "on_each_pair's_order": {"agree": 0, "disagree": 0, "too_close_to_tell": 1}, "mean_difference": 4.7, "mean_absolute_difference_as_percent_of_the_mean_size": 14.6, "mean_absolute_difference_in_changes_between_members_as_percent_of_their_mean_size": null}, "ωB97M-V in C-PCM against ωB97M-V": {"on_each_member's_sign": {"agree": 2, "disagree": 0}, "on_each_pair's_order": {"agree": 0, "disagree": 0, "too_close_to_tell": 1}, "mean_difference": 0.65, "mean_absolute_difference_as_percent_of_the_mean_size": 7.3, "mean_absolute_difference_in_changes_between_members_as_percent_of_their_mean_size": null}}}]}